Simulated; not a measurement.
{"series": "Adsorption of RuO4 on monoclinic ZrO₂(-111), beyond DFT", "what_changes": "how the surface is ended", "about": "These values are gathered from the members' own records, and the series may have further members that aren't given here. A pair of members is compared in the methods that have both. The methods disagree on it if two put it in opposite orders, each by more than any stated margin, and it's otherwise too close to tell if one is within that margin. Signs are counted likewise. A percentage is null where the mean size is within the margin. Agreement between methods doesn't show that they're right.", "quantities": [{"quantity": "adsorption energy, in eV", "methods_and_checks": ["Plane-wave PAW DFT, with one adsorbate in a periodic slab's cell. A learned potential proposed the poses, r²SCAN+rVV10 relaxed the best, and the other functionals took its lowest structure, which they relaxed again on metals and left as it was elsewhere, so another form may be lower in them. Each value is for the lowest structure found in which the adsorbate stays whole, counted from the clean slab and the free adsorbate, and is negative for binding. A member that reacted in every start, or in effect in its lowest structure, is missing. Reactions weren't searched for and no barrier was calculated, so a member with no remark on a lower product may be only metastable too. Members can also differ in their cell, as each one's coverage shows, and unlike surfaces in their slab's thickness and in how fully they're ended. The methods beyond DFT are single points on r²SCAN+rVV10's structures. The RPA takes the whole slab and PBEsol's orbitals, and rSE adds renormalised single excitations. A CCSD(T)-corrected value is RPA+rSE's on the slab, or failing that r²SCAN+rVV10's, plus CCSD(T)'s difference from it on a capped cluster."], "members": [{"member": "bare monoclinic ZrO₂(-111)", "note": "0.8 per nm²; O bonded to the surface's Zr at 2.36 Å; in r²SCAN+rVV10 its class is unchecked against measurements; in RPA+rSE its class is unchecked against measurements", "RPA+rSE": -1.59, "RPA": -1.02, "r²SCAN+rVV10": -1.33, "rev-vdW-DF2": -1.01, "RPBE-D3": -0.7, "HSE06-D3": -1.11, "ωB97M-V": -1.04}, {"member": "hydroxylated monoclinic ZrO₂(-111), with 4.5 bridging OH per nm²", "note": "0.8 per nm²; O bonded to the surface's Zr at 2.18 Å, hydrogen-bonded, with 1 Zr–O bond of the slab opened; in r²SCAN+rVV10 its class is unchecked against measurements; in RPA+rSE its class is unchecked against measurements", "RPA+rSE": -1.52, "RPA": -1.2, "r²SCAN+rVV10": -1.44, "rev-vdW-DF2": -1.08, "RPBE-D3": -0.71, "HSE06-D3": -1.3, "ωB97M-V": -1.06}], "agreement": {"margin": 0.05, "all methods": {"on_each_member's_sign": {"agree": 2, "disagree": 0}, "on_each_pair's_order": {"agree": 0, "disagree": 1}}, "RPA against RPA+rSE": {"on_each_member's_sign": {"agree": 2, "disagree": 0}, "on_each_pair's_order": {"agree": 0, "disagree": 1}, "mean_difference": 0.445, "mean_absolute_difference_as_percent_of_the_mean_size": 28.6, "mean_absolute_difference_in_changes_between_members_as_percent_of_their_mean_size": 357.1}, "r²SCAN+rVV10 against RPA+rSE": {"on_each_member's_sign": {"agree": 2, "disagree": 0}, "on_each_pair's_order": {"agree": 0, "disagree": 1}, "mean_difference": 0.17, "mean_absolute_difference_as_percent_of_the_mean_size": 10.9, "mean_absolute_difference_in_changes_between_members_as_percent_of_their_mean_size": 257.1}, "rev-vdW-DF2 against RPA+rSE": {"on_each_member's_sign": {"agree": 2, "disagree": 0}, "on_each_pair's_order": {"agree": 0, "disagree": 1}, "mean_difference": 0.51, "mean_absolute_difference_as_percent_of_the_mean_size": 32.8, "mean_absolute_difference_in_changes_between_members_as_percent_of_their_mean_size": 200.0}, "RPBE-D3 against RPA+rSE": {"on_each_member's_sign": {"agree": 2, "disagree": 0}, "on_each_pair's_order": {"agree": 0, "disagree": 0, "too_close_to_tell": 1}, "mean_difference": 0.85, "mean_absolute_difference_as_percent_of_the_mean_size": 54.7, "mean_absolute_difference_in_changes_between_members_as_percent_of_their_mean_size": 114.3}, "HSE06-D3 against RPA+rSE": {"on_each_member's_sign": {"agree": 2, "disagree": 0}, "on_each_pair's_order": {"agree": 0, "disagree": 1}, "mean_difference": 0.35, "mean_absolute_difference_as_percent_of_the_mean_size": 22.5, "mean_absolute_difference_in_changes_between_members_as_percent_of_their_mean_size": 371.4}, "ωB97M-V against RPA+rSE": {"on_each_member's_sign": {"agree": 2, "disagree": 0}, "on_each_pair's_order": {"agree": 0, "disagree": 0, "too_close_to_tell": 1}, "mean_difference": 0.505, "mean_absolute_difference_as_percent_of_the_mean_size": 32.5, "mean_absolute_difference_in_changes_between_members_as_percent_of_their_mean_size": 128.6}}}]}